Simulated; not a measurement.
{"formula": "Ba10N5AtBr4", "space_group": "R-3m", "property": "relaxed structure and formation energy", "method": {"name": "r²SCAN+rVV10", "program": "our DFT code", "known_error": "On compounds with a large volume per atom in our tests, it missed measured formation enthalpies by 0.06 eV per atom and volumes by 1.7% on average."}, "notes": ["A learned potential took the relaxation's first steps, and DFT finished it. No distortion of lower symmetry was looked for, except any that an order of spins or orbitals brings, so the crystal may be unstable against one.", "The values with spin–orbit coupling rest on a further run, with no atom moved. All the others leave it out. In our tests on six compounds, our DFT code and VASP differed by 0.01 eV per atom on average in the coupling's effect on the formation energy.", "The hull is built from a list of measured and predicted phases of these elements, in the same method. Most of those were relaxed by a learned potential and then loosely by DFT, which in a few left the potential's cell as it was.", "A label such as Ba1 counts that element's sites, in the structure's order.", "Nearly all the compounds of At from which the hull is built are copies of like elements' compounds, so a missing competing phase is likelier than usual.", "Spin–orbit coupling, left out unless a result names it, is strong in At. In our r²SCAN tests it raised four astatides' formation energies by 0.2 eV per At atom, lowered KAtF₄'s by as much, and narrowed the astatides' gaps by up to 0.9 eV.", "Astatine has no stable isotope, so this crystal is radioactive.", "The gap in r²SCAN+rVV10 is typically 20 to 30% too narrow, by our tests."], "values": {"formation_energy_eV_per_atom": -1.433, "energy_above_hull_meV_per_atom": 7, "band_gap_eV": 1.23, "gap_is_direct": true, "least_direct_gap_eV": 1.23, "density_g_per_cm3": 5.56, "volume_Å3_per_atom": 29.48, "magnetic_order": "none", "formation_energy_with_spin_orbit_eV_per_atom": -1.422, "band_gap_with_spin_orbit_eV": 1.22, "least_direct_gap_with_spin_orbit_eV": 1.22, "dimensions_of_bonding": 3, "is_polar": false, "nearest_neighbours_Å": {"Ba–N": 2.79, "Ba–Br": 3.43, "Ba–At": 3.69}, "neighbours": {"Ba1, Ba3, Ba4 and Ba5": "3 N at 2.79 Å and 3 Br at 3.43 Å [BaN₃Br₃ octahedron, angles 74 to 95°]", "Ba2": "3 N at 2.80 Å and 3 At at 3.69 Å [BaN₃At₃ octahedron, angles 68 to 97°]", "N1, N2 and N3": "6 Ba at 2.79 to 2.80 Å", "At": "6 Ba at 3.69 Å", "Br1 and Br2": "6 Ba at 3.43 Å"}, "shortest_distances_of_other_pairs_Å": {"Ba–Ba": 3.76}, "lowest_mixture_of_other_formulas": [{"formula": "Ba2NBr", "space_group": "P-3m1", "share_of_atoms": 0.8, "formation_energy_eV_per_atom": -1.501, "structure_is_from": "our own calculations"}, {"formula": "Ba2NAt", "space_group": "R-3m", "share_of_atoms": 0.2, "formation_energy_eV_per_atom": -1.195, "structure_is_by_analogy": true}], "energy_above_that_mixture_meV_per_atom": 7}, "structure": {"cell": {"a": 4.131, "c": 119.712}, "sites": [["Ba", "6c", 0, 0, 0.0533], ["Ba", "6c", 0, 0, 0.1432], ["Ba", "6c", 0, 0, 0.2557], ["Ba", "6c", 0, 0, 0.3455], ["Ba", "6c", 0, 0, 0.4522], ["N", "3a", 0, 0, 0], ["N", "6c", 0, 0, 0.2024], ["N", "6c", 0, 0, 0.3988], ["At", "3b", 0, 0, 0.5], ["Br", "6c", 0, 0, 0.0983], ["Br", "6c", 0, 0, 0.3006]], "relaxed_in": "r²SCAN+rVV10", "before_relaxation": {"source": "a guess, made by putting other elements into another crystal's structure, with its cell estimated from like compounds, by learned potentials and a fit to DFT's volumes", "space_group": "R-3m", "cell": {"a": 4.171, "c": 119.422}, "sites": [["Ba", "6c", 0, 0, 0.0536], ["Ba", "6c", 0, 0, 0.143], ["Ba", "6c", 0, 0, 0.2555], ["Ba", "6c", 0, 0, 0.3455], ["Ba", "6c", 0, 0, 0.4522], ["N", "3a", 0, 0, 0], ["N", "6c", 0, 0, 0.2025], ["N", "6c", 0, 0, 0.3991], ["At", "3b", 0, 0, 0.5], ["Br", "6c", 0, 0, 0.0983], ["Br", "6c", 0, 0, 0.3004]]}}, "notes_on_the_results": {"notes": ["Through their 3 N and 3 Br, Ba1 and Ba3 to Ba5 each share edges with 12 Ba, and corners with 6 Ba (Ba–N/Br–Ba 180°). Through its 3 N, Ba2 shares edges with 3 Ba, and corners with 9 Ba (Ba–N–Ba 95 to 180°). That count leaves out At.", "The formation energy is relative to bcc Ba, N₂ molecules, solid At₂ (a calculated form, as the solid has never been made) and solid Br₂.", "Another structure of this formula, one built by analogy with a form of Ba₁₀N₅IBr₄, in space group P-1, lies 7 meV per atom above the crystal.", "The relaxed crystal is itself among the listed phases, one built by analogy with a form of Ba₁₀N₅IBr₄.", "No moments survive from a start with parallel spins.", "The band gap is direct, at the zone-boundary point k = (0, 0.5, 1). Here k is in the reciprocal axes of the conventional cell."]}, "run_times": {"relaxation_and_ground_state": ["The learned potential PET-MAD, first guess at the structure, which DFT may not use (20 atoms): 22 s on 4 vCPUs (Intel Xeon).", "Our DFT code, r²SCAN+rVV10 single point, 2 runs (20 atoms): 30 s (100 k-points) and 41 s (49 k-points, spin-polarised) on 16 vCPUs (Intel Xeon).", "Our DFT code, r²SCAN+rVV10 single point (20 atoms, 25 k-points): 1.8 min on 4 vCPUs (Intel Xeon).", "Our DFT code, r²SCAN+rVV10 relaxation (20 atoms, 49 k-points, 8 steps): 1.9 min on 16 vCPUs (Intel Xeon).", "Our DFT code, r²SCAN+rVV10 single point with band energies, 2 runs (20 atoms, 49 k-points): 36 s (bands at 19 k-points) and 40 s (bands at 5 k-points) on 16 vCPUs (Intel Xeon).", "Our DFT code, r²SCAN+rVV10+SOC single point with band energies (20 atoms, 25 k-points, bands at 8 k-points): 3.8 min on 16 vCPUs (Intel Xeon).", "Together these used 2.3 vCPU-hours."]}}